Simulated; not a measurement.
{"material": "amorphous Si₇₁La₂₁Ti₈ oxide", "family": "silicate, aluminate and oxynitride glasses", "design": {"Al": 0, "Mg": 0, "Sr": 0, "La": 21, "Y": 0, "Sc": 0, "Ta": 0, "Ti": 8, "nitrogen": 0}, "nominal_atomic_percent": {"Si": 24.52, "La": 7.25, "Ti": 2.76, "O": 65.46}, "method": "One small cell of this glass, which a learned potential quenched from the melt. r²SCAN in the DFT code relaxed the atoms without spin, in a cell whose volume the potential had set, and HSE06 was run on the result. A gap lies between a cell's highest filled and lowest empty levels at Γ, so tail and defect states count. The formation energy is from the elements' crystals and O₂ and N₂ molecules, with no correction. The quench is many orders of magnitude faster than any real melt's, and the glass has no hydrogen or pores, so a deposited film may be denser or lighter. This composition may crystallise or unmix when it is really melted.", "check_against_measurements": "None of these values has been checked against measurements.", "atoms_in_the_cell": {"La": 6, "O": 53, "Si": 20, "Ti": 2}, "shows_crystalline_order": false, "formation_energy_ev_per_atom": -3.074, "r2scan_gap_ev": 3.668, "hse06_gap_ev": 4.971, "relaxation": {"converged": true, "steps": 7, "energy_change_ev": -0.157, "largest_force_left_ev_per_angstrom": 0.033}, "structure_from_the_learned_potential": {"cubic_cell_side_angstrom": 10.711, "positions_angstrom": {"La": [[6.193, 0.083, 4.984], [3.398, 2.464, 0.35], [6.618, 10.225, 10.323], [6.67, 6.532, 9.647], [10.093, 1.654, 0.514], [3.819, 8.766, 7.787]], "O": [[8.379, 6.178, 8.242], [6.742, 4.893, 4.024], [5.578, 1.393, 0.834], [4.375, 0.559, 6.376], [2.943, 0.935, 2.578], [0.52, 1.01, 3.781], [10.322, 4.224, 10.347], [3.782, 2.357, 8.176], [2.438, 4.036, 6.604], [1.568, 3.227, 9.051], [1.196, 2.607, 1.782], [10.518, 6.731, 0.263], [6.451, 1.615, 7.554], [4.785, 0.068, 8.946], [6.245, 2.23, 3.382], [0.808, 4.807, 4.498], [3.406, 5.307, 4.537], [1.905, 0.831, 10.524], [10.45, 4.58, 7.737], [8.136, 5.691, 0.511], [3.196, 9.167, 1.674], [10.022, 9.091, 4.28], [0.079, 9.798, 0.258], [3.818, 4.604, 10.339], [7.05, 3.518, 1.606], [1.656, 5.77, 9.175], [8.967, 8.344, 2.079], [0.319, 7.036, 3.2], [0.236, 10.287, 6.44], [4.97, 10.135, 3.303], [8.072, 0.953, 1.619], [1.247, 1.78, 6.981], [6.735, 6.667, 5.989], [6.296, 8.364, 8.118], [8.582, 6.779, 4.135], [4.645, 4.254, 2.511], [2.389, 9.654, 4.177], [5.107, 8.684, 5.861], [0.016, 0.486, 8.929], [8.172, 1.364, 9.585], [8.22, 8.574, 10.114], [4.172, 6.601, 8.629], [7.996, 3.615, 8.162], [3.03, 7.099, 0.187], [2.148, 5.307, 2.282], [5.411, 8.247, 0.392], [2.435, 2.829, 4.242], [10.18, 4.842, 2.125], [1.921, 9.288, 8.923], [9.173, 1.51, 7.12], [8.582, 4.816, 5.9], [4.314, 6.887, 2.475], [7.613, 9.278, 5.933]], "Si": [[1.158, 10.331, 9.815], [0.677, 5.475, 3.008], [2.296, 2.81, 7.64], [1.72, 1.896, 3.118], [7.961, 2.008, 8.137], [0.615, 4.566, 9.077], [6.547, 8.217, 6.496], [3.417, 10.113, 2.971], [9.605, 7.792, 3.45], [6.173, 3.861, 2.957], [4.039, 7.873, 1.175], [3.192, 5.953, 9.748], [2.252, 4.243, 5.016], [4.858, 1.168, 7.764], [7.667, 5.807, 5.01], [3.642, 5.5, 2.933], [10.657, 0.855, 7.356], [9.679, 5.39, 0.657], [8.85, 4.855, 7.508], [6.78, 1.876, 1.782]], "Ti": [[0.688, 10.14, 4.692], [9.655, 8.327, 0.406]]}}, "structure_relaxed_by_dft": {"cubic_cell_side_angstrom": 10.711, "positions_angstrom": {"La": [[6.195, 0.069, 5.005], [3.428, 2.435, 0.344], [6.592, 10.2, 10.378], [6.651, 6.508, 9.626], [10.099, 1.676, 0.486], [3.848, 8.748, 7.786]], "O": [[8.389, 6.163, 8.234], [6.771, 4.905, 4.024], [5.573, 1.381, 0.874], [4.361, 0.522, 6.395], [2.969, 0.925, 2.616], [0.546, 1.012, 3.804], [10.333, 4.226, 10.335], [3.779, 2.361, 8.15], [2.425, 4.043, 6.595], [1.569, 3.229, 9.03], [1.223, 2.604, 1.802], [10.521, 6.741, 0.247], [6.455, 1.608, 7.496], [4.812, 0.123, 8.982], [6.252, 2.248, 3.395], [0.799, 4.803, 4.481], [3.384, 5.34, 4.554], [1.879, 0.851, 10.53], [10.447, 4.572, 7.727], [8.139, 5.654, 0.481], [3.154, 9.17, 1.694], [10.019, 9.127, 4.209], [0.052, 9.844, 0.258], [3.766, 4.584, 10.389], [6.992, 3.546, 1.585], [1.652, 5.778, 9.159], [8.955, 8.319, 2.048], [0.34, 7.043, 3.177], [0.259, 10.262, 6.434], [4.983, 10.089, 3.289], [8.098, 1.018, 1.634], [1.252, 1.772, 6.956], [6.764, 6.673, 6.006], [6.291, 8.341, 8.125], [8.613, 6.784, 4.135], [4.643, 4.271, 2.555], [2.382, 9.647, 4.204], [5.13, 8.688, 5.878], [0.012, 0.496, 8.911], [8.13, 1.343, 9.574], [8.222, 8.544, 10.129], [4.18, 6.573, 8.677], [8.001, 3.598, 8.157], [2.983, 7.082, 0.219], [2.154, 5.301, 2.298], [5.354, 8.261, 0.382], [2.457, 2.839, 4.249], [10.18, 4.853, 2.103], [1.921, 9.292, 8.945], [9.179, 1.496, 7.105], [8.596, 4.808, 5.896], [4.301, 6.897, 2.473], [7.621, 9.288, 5.943]], "Si": [[1.144, 10.336, 9.81], [0.679, 5.473, 2.992], [2.292, 2.804, 7.624], [1.749, 1.888, 3.135], [7.954, 1.986, 8.117], [0.623, 4.567, 9.064], [6.566, 8.226, 6.505], [3.429, 10.094, 2.999], [9.623, 7.791, 3.415], [6.175, 3.88, 2.971], [3.998, 7.883, 1.175], [3.174, 5.951, 9.775], [2.244, 4.257, 5.007], [4.86, 1.164, 7.752], [7.69, 5.818, 5.022], [3.639, 5.517, 2.949], [10.663, 0.843, 7.335], [9.677, 5.405, 0.631], [8.847, 4.847, 7.506], [6.782, 1.911, 1.793]], "Ti": [[0.687, 10.134, 4.681], [9.659, 8.335, 0.381]]}}, "run_times": ["a learned potential's quench at 7 K/ps in LAMMPS, 4 melts to a run, 4 runs (397 to 402 atoms): 3,280 to 4,362 s each on 4 vCPUs (AMD EPYC).", "a learned potential's quench of 6 small cells in LAMMPS (81 atoms): 201 s on 4 vCPUs (AMD EPYC).", "r²SCAN relaxation, 6 runs (81 atoms): 50 to 70 s each on 16 vCPUs (AMD EPYC, Intel Xeon).", "r²SCAN single point, 6 runs (81 atoms): 11 to 20 s each on 16 vCPUs (AMD EPYC, Intel Xeon).", "HSE06 single point, 6 runs (81 atoms): 19 to 30 s each on 16 vCPUs (AMD EPYC)."]}